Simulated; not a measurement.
{"property": "local vibrational modes of a defect", "host": "zinc-blende AlAs", "formula": "AlAs", "defect": "Be on a site of Al paired with a vacancy of As", "symbol": "Be_Al–v_As", "charge": "0", "space_group_of_the_host": "F-43m", "series": ["Local modes of Be on a site of Al paired with another defect, in zinc-blende AlAs", "Local modes of Be_Al–v_As in zinc-blende AlAs, by charge", "Local modes of Be_Al–v_As(0) across hosts"], "method": "Every value is calculated by DFT, and not measured, in the plane-wave PAW program VASP 6.6.1, and is in the meta-GGA r²SCAN unless it's under another method's name. The cell has 64 sites, on the lattice of r²SCAN in our DFT code, with a shifted 2×2×2 k-mesh, a cutoff of 500 eV and the PAW files Al, As_GW and Be. Each run began with a rough one in PBEsol. The form and spin that it starts from were the lowest at this charge in HSE06, in a search of many sites, shapes and spins in our DFT code, on an earlier build, in which this charge is stable for some Fermi levels. That leaves out states whose carrier spreads into the host's bands. Such a search misses a lower form in about 4% of cases. r²SCAN relaxed that start, and moved the light atom (Be#1) by ±0.02 Å along three axes. The other force constants began as the perfect supercell's in r²SCAN, with guessed springs for new bonds. Those that a local mode needs were then calculated, by further moves along it, until at least 95% of it lay along calculated moves. That analysis is by our own code. To compare methods, r²SCAN, the screened hybrid HSE06 and the GGAs PBEsol and RPBE were each set to relax the defect in a cell of 64 sites with one k-point, and to move it there along the highest of those modes, up to three (only the highest of a degenerate set), allowing for a small change in their shape. All keep that one lattice. Each method's own would change its values. There is no dispersion term, spin–orbit coupling, temperature or zero-point expansion of the lattice.", "lab_check": "For modes of heavier atoms, r²SCAN passed a check against 45 measured lines in semiconductors, with none in an oxide. It found no mode for one. Its harmonic values of the rest were 2.0% off on average and 9% at worst, and its changes between defects in one host were 8% off, with the right sign in 269 of the 270 that were over 3%. HSE06 was about 2% off, and PBEsol and RPBE 3 to 4% too low. Over both H and heavier atoms, 45 isotope shifts were 4.6% off. Most of the measured lines were read in abstracts, reviews and tables, and no mode in a gap of the host's bands was among them.", "known_error": "No larger cell was tried in this host. In silicon, a cell of this size with this k-mesh mostly gave wavenumbers up to 3% lower than one of 216 sites, and another structure for H beside Pt or Ag. Harder PAW files at 950 eV changed 115 defects' modes by 0.5% on average and 7% at most. Moving every atom changed three defects' by at most 0.2%. A mode near a band's edge can count as local in one cell and not in another, and one can be missed if it's weakly localised, above all in a gap, or if it lies mostly on a displaced neighbour. Under 1,000 cm⁻¹ HSE06's values, which come from its forces, are now and then rough. ", "definitions": "A local mode here lies outside the perfect crystal's phonon bands (over 1% above their top, or in a gap and 2.5% clear of them), and has at least 30% of its kinetic energy on the light atoms and their neighbours. The defect's other atoms may have modes of their own, which are given apart, and only where they were calculated and lie over 2% above the bands. The point group is that of the atoms within about 3 Å of the defect, to 0.05 Å. Modes that it makes degenerate are given as one, at their mean, since the cell's shape and its k-points can split them, and can lower the point group too. Wavenumbers are harmonic unless they're called anharmonic, and are for each element's commonest isotope. Whether a mode shows in infrared absorption or Raman scattering isn't calculated. A light atom's force constants and own wavenumbers are with every other atom held, along its three principal axes, and aren't lines of a spectrum. Its quartiles are those of the wavenumbers among which its kinetic energy along that axis is shared once all atoms move. Inside the host's bands these are rough, since they rest mostly on the perfect crystal's force constants, and are no sharp lines. A small v is a vacancy.", "structure_in_r²SCAN": {"shape": "One Be lies 0.55 Å from a 4-fold site of Al, with 3 As at 2.22 Å. A 4-fold site of As is empty, 3.01 Å from the Be.", "point_group": "C3v", "atoms_Å": {"Be#1": "0.000 0.000 0.000", "As#2": "1.048 1.653 1.048", "As#3": "-1.653 -1.048 1.049", "As#4": "1.049 -1.048 -1.653"}, "largest_force_left_eV/Å": 0.007}, "electrons_in_r²SCAN": {"net_spin_μB": 0, "least_gap_within_one_spin_at_the_k_point_eV": 1.72, "energies_of_other_net_spins_above_it_unrelaxed_with_64_sites_and_one_k_point_eV": {"2 μB": 1.71}}, "top_of_the_host's_phonon_bands_in_r²SCAN": "404 cm⁻¹, from the force constants of a perfect cell of 216 sites. Those lack the long-range field of the longest longitudinal optical waves, which may lie higher, or in a gap. Without that field a gap among the optical bands can also close, and a mode in it then isn't listed.", "local_modes": [{"r²SCAN_wavenumber_cm⁻¹": 550, "degeneracy": 2, "split_in_this_cell_into_cm⁻¹": [550, 550], "lies": "36% above the host's phonon bands", "shares_of_its_kinetic_energy": {"Be#1": 0.92, "As#2": 0.02, "As#3": 0.02, "As#4": 0.02}, "by_method_with_64_sites_and_one_k_point_cm⁻¹": {"r²SCAN": 556, "HSE06": 569, "PBEsol": 569, "RPBE": 579}, "methods'_range_as_%_of_their_mean": 4.1}, {"r²SCAN_wavenumber_cm⁻¹": 289, "degeneracy": 1, "lies": "in the gap between the host's phonon bands, from 217 to 329 cm⁻¹", "shares_of_its_kinetic_energy": {"Be#1": 0.8}, "moves_for_a_longest_of_1": {"Be#1": "-0.58 0.58 -0.58"}, "changes_of_bonds_with_those_moves": {"Be#1–As#3": 0.16, "Be#1–As#4": 0.16, "Be#1–As#2": 0.16}, "direction_of_Be#1's_move": "0° from a ⟨111⟩ direction", "by_method_with_64_sites_and_one_k_point_cm⁻¹": {"r²SCAN": 282, "HSE06": 293, "PBEsol": 251, "RPBE": 273}, "methods'_range_as_%_of_their_mean": 15.4}], "light_atoms_in_r²SCAN": [{"atom": "Be#1", "neighbours_Å": {"As#3": 2.221, "As#4": 2.221, "As#2": 2.221}, "principal_axes": [{"axis": "0.70 -0.02 -0.72", "force_constant_eV/Å²": 9.34, "own_wavenumber_cm⁻¹": 531, "quartiles_cm⁻¹": [550, 550, 550]}, {"axis": "-0.42 -0.82 -0.39", "force_constant_eV/Å²": 9.34, "own_wavenumber_cm⁻¹": 531, "quartiles_cm⁻¹": [550, 550, 550]}, {"axis": "0.58 -0.58 0.58", "force_constant_eV/Å²": 2.77, "own_wavenumber_cm⁻¹": 289, "quartiles_cm⁻¹": [290, 290, 290]}]}], "bonds_by_method_with_64_sites_and_one_k_point_Å": {"mean from Be#1 to As#3, As#4 and As#2": {"r²SCAN": 2.219, "HSE06": 2.215, "PBEsol": 2.208, "RPBE": 2.207}}, "host_crystal": {"primitive_cell_Å": ["2.8394 -2.8394 0.0000", "-2.8394 0.0000 -2.8393", "2.8394 2.8394 0.0000"], "supercell_matrices": {"64 sites": [[-2, -4, -2], [-2, 0, 2], [-2, 0, -2]]}}, "run_times": ["r²SCAN relaxation, force constants and local modes, in VASP, in the small cell, on a 2×2×2 k-mesh (63 atoms): 1,145 s on 32 vCPUs (AMD EPYC).", "r²SCAN relaxation and displacements, in VASP, in the small cell (63 atoms): 330 s on 16 vCPUs (AMD EPYC).", "HSE06 relaxation and displacements, in VASP, in the small cell (63 atoms): 306 s on 32 vCPUs (Intel Xeon).", "PBEsol relaxation and displacements, in VASP, in the small cell (63 atoms): 114 s on 16 vCPUs (Intel Xeon).", "RPBE relaxation and displacements, in VASP, in the small cell (63 atoms): 191 s on 16 vCPUs (AMD EPYC).", "r²SCAN single point at another spin, in VASP, in the small cell (63 atoms): 156 s on 16 vCPUs (Intel Xeon)."]}